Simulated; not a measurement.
{"formula": "Eu3UO6", "space_group": "R-3", "property": "Bader charges", "method": {"name": "r²SCAN, with Bader's analysis of the density", "program": "our DFT code", "known_error": "In our tests on over 100 crystals, our DFT code's and VASP's mean charges of an element differed by 0.01 e in the median, and by about 0.3 e at most, in perchlorates, where our DFT code's match a calculation with all the electrons."}, "notes": ["A Bader charge is not an oxidation state: in a salt it's usually smaller, and in an alloy it also counts how the atoms share the space.", "Our own script averages the atoms' charges, and gives any maximum of the density on a bond between two like atoms of a non-metal or metalloid to those atoms.", "The values leave out spin–orbit coupling.", "The remaining notes are on the crystal's structure and ground state.", "r²SCAN can make the volume of a compound of divalent Eu 5% too small.", "A partly filled 5f shell has several states in r²SCAN, and a calculation can end in one that is up to 0.1 eV per atom above the lowest, with another gap and another ranking of the magnetic orders.", "The ground state's moments on uranium are the spins alone, without the orbital moments that spin–orbit coupling brings. The real moments on uranium, and their order, may be quite different, or they may vanish.", "r²SCAN can give a metal moments that are too large, or that the real one lacks, and can choose the wrong order."], "caution": "Some of these results are doubtful; see the notes after them.", "values": {"mean_charges_e": null}, "structure": {"cell": {"a": 9.955, "c": 11.733}, "sites": [["Eu", "18f", 0.0375, 0.2663, 0.2113], ["U", "3a", 0, 0, 0], ["U", "3b", 0, 0, 0.5], ["O", "18f", 0.0259, 0.1803, 0.8839], ["O", "18f", 0.0291, 0.2013, 0.4066]], "relaxed_in": "r²SCAN", "starting_structure": "a guess, made by putting other elements into another crystal's structure, and relaxing or resizing it with learned potentials"}, "ground_state": {"method": "r²SCAN", "program": "our DFT code", "energy_above_hull_meV_per_atom": 0, "magnetic_order": "ferrimagnetic", "kind_of_order_is_decided_in_this_method": false}, "notes_on_the_results": {"notes": ["A run for this analysis departs from the ground state's: a moment differs by 1.80 μB. So one of the two isn't converged, or they are in different states. For that reason its figures, which follow, don't count as the crystal's values.", "Bader charges, in e, as each element's mean: Eu +1.78, U +2.71 and O −1.34.", "The atoms' regions have mean volumes, in Å³, of: Eu 18.2, U 15.8 and O 16.2.", "The remaining notes are on the crystal's structure and ground state.", "Learned potentials relaxed some other structures of this formula and put them higher, and DFT didn't calculate them, so one may still be lower.", "The magnetic order is undecided, since the lowest states are too close to rank with confidence.", "r²SCAN puts europium's filled 4f states too high, which often closes a gap, and then makes its magnetic order unreliable. In that functional the crystal's electrons nearly fill whole bands, so the real one may well be a semiconductor. r²SCAN puts the filled 5f levels of uranium too high and the empty ones too low, which can close a gap, and then makes its magnetic order unreliable. Such salts are usually insulators, so the real crystal may well have a gap."]}, "run_times": {"this_property": ["Our DFT code, r²SCAN single point with Bader charges (20 atoms, 250 k-points, spin-polarised): 3.1 min on 16 vCPUs (AMD EPYC)."]}}